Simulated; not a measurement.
{"material": "P6/mmm YSi₂(11-20) on I4/mmm XeF₂(110)", "family": "metals on semiconductors and insulators", "design": {"substrate": "XeF2", "film": "YSi2 P6/mmm", "fit": 1}, "method": "Our DFT code. r²SCAN+rVV10 with PAW at 480 eV and a dipole correction, on two stoichiometric slabs that meet at one interface, in vacuum. A metal's slab is about 12 Å thick, and another's about 18 to 22 Å, or less in the densest crystals. The learned potential PET-MAD, with D3, thins the strained film, relaxes each slab's far face, and searches the placings of a few stored endings. It moves a magnetic metal, and some other magnets, only as a whole, and those thin as a usual metal does. For up to three pairs of endings, DFT then relaxes up to 6 Å on each side of the interface, with the rest of the film rigid, and the same atoms of each slab alone. The values are those of the pair with the highest work of separation less the cost of its two cuts, which is the potential's less what the bare slabs gain in DFT. Band edges are the unstrained bulk crystals' in HSE06, plus spin–orbit shifts from r²SCAN in VASP where an element is as heavy as Cu (in a magnet, only with Se, Br, Te or I). They are lined up by the atoms' potentials in each slab's middle, and followed to the interface along any field there. Where a metal's carriers enter r²SCAN's own bands, they are read just behind the relaxed atoms. The crystals were relaxed once beforehand in VASP's r²SCAN+rVV10, and PET-MAD ranked their faces.", "check_against_measurements": {"summary": "The barriers were compared with published measurements on 249 pairs, whatever face was measured and with a pair's two barriers related by its measured gap, and were 0.45 eV off for electrons and 0.53 for holes (root mean square), with the largest misses on wide gaps. Their differences between two substrates under one metal beat predicting none, though for electrons only narrowly without the gaps of over 5 eV, but those between two metals on one substrate didn't: they were 0.44 eV off against 0.38, though 70% of those measured at 0.2 eV or more had the right sign. The works were compared with those of 62 pairs, mostly from liquid drops on ceramics or glass and then raised by 28% (the median by which the solid metals' calculated surface energies exceed their liquids' measured surface tensions), and were 0.76 J/m² too high on average, most of all on nitrides, SiC and diamond, and their differences were worse than predicting none (1.04 against 0.54 J/m²). The dipole is unchecked. Where two metals' barriers were calculated to differ by 0.65 eV or more, the measured difference was typically a third of that, so a ranking of metals is the calculation's, and may not hold in real contacts. The 25 electron barriers that were calculated at 0.6 eV or less, with 1.5 eV or more for holes, were 0.5 eV too low on average. About a fifth of the library was added after this comparison: most of its magnets, ordered alloys and semimetals, every crystal of over 24 atoms, and those with Pr, Nd or a noble gas. Eleven electron barriers with those metals, seven of them Cr's, were then 0.77 eV off, or 0.43 without Cr on BN, which was 2.2 eV too low. Three more were stopped unfinished.", "properties": {"electron barrier": {"bar": "missed, with an error in a change of substrate of 0.63 eV, against a bar of 0.40 and 1.31 for predicting no change", "least_change_taken_as_resolved": "0.65 eV"}, "hole barrier": {"bar": "missed, with an error in a change of substrate of 0.80 eV, against a bar of 0.40 and 1.71 for predicting no change", "least_change_taken_as_resolved": "0.8 eV"}}, "failed": {"a barrier's change between two metals on one substrate": "an error of 0.44 eV, against a bar of 0.40 and 0.38 for predicting no change", "work of separation": "an error in a change of 1.04 J/m², against a bar of 0.45 and 0.54 for predicting no change"}}, "known_limit": "Against measurements of liquid metals on crystals with a gap, this method's works of separation did worse than predicting no change. They are those of ideal, clean faces, and can be many times the measured ones, above all on diamond, SiC and nitrides. Our DFT code often warns that a k-mesh, which is shifted off Γ, lacks the crystal's symmetry. For 107 bulk crystals with that warning, the HSE06 gaps were within 0.1 eV of VASP's. Its effect on the slabs is untested.", "no_result": "In the learned potential PET-MAD the two crystals' atoms mix at once, so the search found no abrupt interface.", "run_times": ["r²SCAN+rVV10 potentials and edges of a bulk crystal in our DFT code (3 atoms): 5 s on 16 vCPUs (AMD EPYC).", "HSE06 band edges of a bulk crystal in our DFT code (3 atoms): 7 s on 16 vCPUs (AMD EPYC)."]}